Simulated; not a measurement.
{"formula": "Sr14Al8As3", "space_group": "R-3", "property": "Bader charges", "method": {"name": "r²SCAN, with Bader's analysis of the density", "program": "our DFT code", "known_error": "In our tests on over 100 crystals, our DFT code's and VASP's mean charges of an element differed by 0.01 e in the median, and by about 0.3 e at most, in perchlorates, where our DFT code's match a calculation with all the electrons."}, "notes": ["Sites are numbered by element in the order of the structure's list, and are given only where an element's atoms differ by 0.05 e or more.", "A Bader charge is not an oxidation state: in a salt it's usually smaller, and in an alloy it also counts how the atoms share the space.", "Our own script averages the atoms' charges, and gives any maximum of the density on a bond between two like atoms of a non-metal or metalloid to those atoms."], "caution": "Some of these results are doubtful; see the notes after them.", "values": {"mean_charges_e": null}, "structure": {"cell": {"a": 11.907, "c": 39.901}, "sites": [["Sr", "3a", 0, 0, 0], ["Sr", "3b", 0, 0, 0.5], ["Sr", "6c", 0, 0, 0.0915], ["Sr", "18f", 0.0027, 0.3745, 0.7896], ["Sr", "18f", 0.007, 0.494, 0.3034], ["Sr", "18f", 0.0211, 0.7308, 0.784], ["Sr", "18f", 0.0855, 0.8663, 0.2899], ["Al", "6c", 0, 0, 0.223], ["Al", "6c", 0, 0, 0.3569], ["Al", "18f", 0.0054, 0.8724, 0.1672], ["Al", "18f", 0.0557, 0.9084, 0.4143], ["As", "18f", 0.0678, 0.5458, 0.6171]], "relaxed_in": "r²SCAN", "starting_structure": "a guess, made by putting other elements into another crystal's structure, and relaxing or resizing it with learned potentials"}, "ground_state": {"method": "r²SCAN", "program": "our DFT code", "energy_above_hull_meV_per_atom": 4, "magnetic_order": "ferromagnetic"}, "notes_on_the_results": {"notes": ["A run for this analysis departs from the ground state's: a moment differs by 2.59 μB. So one of the two isn't converged, or they are in different states. For that reason its figures, which follow, don't count as the crystal's values.", "Bader charges, in e, as each element's mean: Sr +1.23, Al −1.34 and As −2.16.", "Where an element's atoms differ, their charges by site are: Sr1 +1.34, Sr2 +0.71, Sr3 +1.29, Sr4 +1.22, Sr5 +1.30, Sr6 +1.24, Sr7 +1.20, Al1 −1.30, Al2 −1.61, Al3 −1.36 and Al4 −1.25.", "The atoms' regions have mean volumes, in Å³, of: Sr 24.5, Al 40.9 and As 48.7.", "The remaining notes are on the crystal's structure and ground state.", "DFT often gives a metal weak moments that the real one lacks, so this one's may not be real."]}, "run_times": {"this_property": ["Our DFT code, r²SCAN single point with Bader charges, 2 runs (50 atoms, 81 k-points, spin-polarised): 15 to 20 min each on 16 vCPUs (Intel Xeon)."]}}